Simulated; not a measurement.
{"formula": "Sr4Hf3IrO12", "space_group": "P-1", "property": "magnetic ground state among collinear orders", "method": {"name": "r²SCAN", "program": "The DFT code, and the DFT code for spin–orbit coupling, in r²SCAN's locally collinear form", "known_error": "On oxides and halides that come out as metals without a U in our tests, it told rightly whether a magnet has a net moment or is an antiferromagnet in 25 of 44, and gave moments to 32 of 38 that have no magnetic order. Its competing phases and elements may have used one too. Put on one zero, their energies agreed within 0.13 meV per atom in nine of ten, but about one magnetic run in fifty ended in another state."}, "notes": ["The moments are spins alone, and a site's is that within a sphere whose radius is about 0.4 of its atom's shortest bond. That holds only a third to three quarters of a 4d or 5d ion's spin.", "A label such as O3 counts that element's sites, in the structure's order.", "The values with spin–orbit coupling rest on a further run, with no atom moved and the spins started along c. All the others leave it out.", "The ground state's two gaps alone don't show whether spin–orbit coupling has inverted the bands.", "Without a U, r²SCAN can turn an insulating oxide or halide with moments into a metal.", "The magnetic orders were compared without spin–orbit coupling, which is strong on Ir, and can change which is lowest.", "r²SCAN can give a metal moments that are too large, or that the real one lacks, and can choose the wrong order."], "caution": "Some of these results are doubtful; see the notes after them.", "values": {"magnetic_order": "ferromagnetic", "kind_of_order_is_decided_in_this_method": false, "net_moment_μB_per_formula_unit": 1.0, "magnetisation_T": 0.044, "site_moments_μB": {"Ir": 0.47, "O3": 0.07, "O6": 0.05}, "spin_polarisation_at_fermi_level_percent": -100, "whole_band_gap_of_the_insulating_spin_eV": 2.59, "with_spin_orbit": {"sizes_of_spin_moments_μB": {"Ir": 0.03}, "net_spin_moment_μB_per_formula_unit": 0.05}, "without_it_on_the_same_k_points": {"sizes_of_spin_moments_μB": {"Ir": 0.48}, "net_spin_moment_μB_per_formula_unit": 1.0}, "list_of_orders": [{"order": "parallel spins", "energy_meV_per_magnetic_atom": 0}, {"order": "spins opposed in none of the Ir–Ir pairs at 5.73 Å and all at 8.11 Å", "energy_meV_per_magnetic_atom": 0.2}, {"order": "spins opposed in half of the Ir–Ir pairs at 5.73 Å and all at 8.11 Å", "energy_meV_per_magnetic_atom": 5.0}, {"order": "spins opposed in half of the Ir–Ir pairs at 5.73 Å and none at 8.11 Å", "energy_meV_per_magnetic_atom": 5.1}, {"order": "spins opposed in all of the Ir–Ir pairs at 5.73 Å and none at 8.11 Å", "energy_meV_per_magnetic_atom": 6.9}]}, "structure": {"cell": {"a": 5.724, "b": 5.728, "c": 8.111, "alpha": 89.91, "beta": 90.11, "gamma": 90.4}, "sites": [["Sr", "2i", 0.0231, 0.5016, 0.2571], ["Sr", "2i", 0.4819, 0.0042, 0.7439], ["Hf", "1a", 0, 0, 0], ["Hf", "1b", 0, 0, 0.5], ["Hf", "1e", 0.5, 0.5, 0], ["Ir", "1h", 0.5, 0.5, 0.5], ["O", "2i", 0.0055, 0.9402, 0.7496], ["O", "2i", 0.2062, 0.2945, 0.9677], ["O", "2i", 0.2387, 0.2722, 0.531], ["O", "2i", 0.2681, 0.7661, 0.4714], ["O", "2i", 0.2946, 0.7943, 0.028], ["O", "2i", 0.4876, 0.4422, 0.2545]], "relaxed_in": "r²SCAN", "starting_structure": "a guess, made by putting other elements into another crystal's structure, and relaxing or resizing it with learned potentials"}, "ground_state": {"method": "r²SCAN", "program": "The DFT code, and the DFT code for spin–orbit coupling, in r²SCAN's locally collinear form", "energy_above_hull_meV_per_atom": 10}, "notes_on_the_results": {"notes": ["By their coarse meshes of k-points, the list's energies can be several meV off.", "The polarisation is averaged over about 0.1 eV, and is negative since it favours the minority spin.", "The magnetic order is undecided, since the lowest states are too close to rank with confidence. One of them has opposed spins and no net moment, and the values are for another.", "No state is clearly lower than this one, of those found from 15 collinear starts. The list's distances and energies, per Ir, are from rougher runs with fewer k-points, on the structure relaxed from parallel spins. With the full k-points, and relaxed only where that promised a gain, the best other state lies 0.2 meV per Ir lower. That is so slight that parallel spins are shown by convention. The list leaves out the state without moments, which lies at +137.", "It is a half-metal, with its gap in the majority spin.", "The run with the coupling has a gap of 0.09 eV, and the ground state has none without it, where one under 0.05 eV counts as none. The spins' common axis was held where it started, and another may be lower in energy.", "With spin–orbit coupling, Ir's spin density can point many ways within each atom, and r²SCAN has no unique form for that. The run with it takes the locally collinear form, which follows the spin's direction at each point. The gap and Ir's spin can depend strongly on that choice, and on the code. The projected form, which is the DFT code's default and takes only the spin along one axis, tends to give narrower gaps, and the multicollinear form wider ones. None is known to be the most accurate.", "The integral of the spin density's size, whatever its direction, is 1.05 μB per formula unit with the coupling and 1.09 without it."]}}